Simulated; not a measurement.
{"property": "segregation of a dopant, solute or vacancy to a planar fault", "host": "InAs", "host_structure": "zinc-blende", "fault": "antiphase boundary on (1 1 0)", "guest": "Ga on a site of In, neutral", "series": ["Guests on sites of In at the antiphase boundary on (1 1 0) in zinc-blende InAs"], "definition": "A segregation energy is that of the cell with the guest at a site, less that with it at the reference, 7.5 Å from the fault's middle. A negative one means that the fault binds the guest. The two elements change places across the boundary, so that as built like atoms bond, as many of each. As the clean fault relaxed, its two sides moved 0.6 Å sideways from the ideal structure's. The record is for this charge alone, which needn't be the stable one.", "method": "r²SCAN, with plane waves and PAW, in a fixed periodic cell of 128 sites, in which the faults lie 17 Å apart and the guest 10.6 Å from its images. The learned potential PET-MAD, which knows no charge, relaxed 16 starts, with the guest or its neighbours pushed off each site. r²SCAN relaxed every atom, from each ideal site, shaken and without symmetry. The plane waves faded out smoothly about a cutoff of 390 eV, with Gaussian smearing of 0.01 eV, and energies are taken to zero width. The k-mesh was 2×2×1, shifted off Γ. The DFT code's search for lower electronic states ran on each final structure, and included magnetic ones. HSE06 and PBEsol repeated the main sites as single points on r²SCAN's structures, at 300 and 300 eV. The structures were scaled by 0.996 for PBEsol, which brings the pure host to that functional's own volume. There is no spin–orbit coupling, and no vibration or temperature. Neighbours are listed out to 3.23 Å, or to 1.22 times the nearest one's distance if that is more.", "known_errors": "No segregation energy has been checked against a measurement. Wider or longer cells moved ten guests' energies by 0.003 eV (3%) on average, and at most by 0.019. A search with about three times the starts, and harder shakes, changed one of 32 cases drawn at random by over 0.01 eV: an interstitial H, by 0.08. None of those guests had a lone pair.", "doubts": ["Some of these results are doubtful; see the notes after them."], "segregation_energy_on_the_site_nearest_the_fault's_middle_eV": {"r2SCAN": -0.065, "HSE06": -0.058, "PBEsol": -0.041}, "agreement": "The methods agree on the sign. They span 0.024, or 44% of their mean size.", "sites": [{"height_ang": -1.04, "segregation_energy_eV": {"r2SCAN": -0.065, "HSE06": -0.058, "PBEsol": -0.041}, "r2SCAN": {"without_the_guest": {"neighbours_ang": "1 As at 2.645, 2 As at 2.674, 1 In at 2.766", "bader_charge_e": 0.59}, "neighbours_ang": "1 As at 2.490, 2 As at 2.526, 1 In at 2.642", "move_off_the_site_ang": 0.02, "bader_charge_e": 0.51, "gap_on_a_mesh_that_misses_the_band_edges_eV": 1.3}}, {"height_ang": -3.22, "segregation_energy_eV": {"r2SCAN": 0.039, "HSE06": 0.04, "PBEsol": 0.035}, "r2SCAN": {"without_the_guest": {"neighbours_ang": "2 As at 2.641, 1 As at 2.658, 1 As at 2.696", "bader_charge_e": 0.84}, "neighbours_ang": "2 As at 2.490, 1 As at 2.507, 1 As at 2.552", "move_off_the_site_ang": 0.01, "bader_charge_e": 0.76, "gap_on_a_mesh_that_misses_the_band_edges_eV": 1.29}}, {"height_ang": -5.46, "segregation_energy_eV": {"r2SCAN": -0.037}, "r2SCAN": {"without_the_guest": {"neighbours_ang": "2 As at 2.638, 2 As at 2.645", "bader_charge_e": 0.84}, "neighbours_ang": "1 As at 2.479, 1 As at 2.488, 2 As at 2.499", "move_off_the_site_ang": 0.01, "bader_charge_e": 0.77, "gap_on_a_mesh_that_misses_the_band_edges_eV": 1.31}}, {"height_ang": -7.54, "role": "the reference", "stands_at_eV": 0.0, "r2SCAN": {"without_the_guest": {"neighbours_ang": "3 As at 2.647, 1 As at 2.651", "bader_charge_e": 0.84}, "neighbours_ang": "4 As at 2.497", "move_off_the_site_ang": 0.01, "bader_charge_e": 0.77, "gap_on_a_mesh_that_misses_the_band_edges_eV": 1.3}}], "relaxation_volume_at_the_reference_from_the_cell's_pressure_r2SCAN_ang3": -12.7, "clean_fault_r2SCAN": {"energy_mJ_per_m2": 436, "expansion_along_the_normal_ang": 0.04, "volume_for_each_site_ang3": 28.57}, "perfect_crystal_r2SCAN": {"space_group": "F-43m (216)", "unstrained_cell_to_which_the_indices_refer": {"a_ang": 6.109, "b_ang": 6.109, "c_ang": 6.109, "alpha": 90.0, "beta": 90.0, "gamma": 90.0}, "bulk_modulus_at_fixed_shape_and_sites_GPa": 57, "unstrained_gap_eV": 0.09}, "structures_r2SCAN": {"about": "The atoms are those nearest the guest, in Å from it, with z along the fault's normal.", "cell_ang": [[8.64, -6.109, 0.0], [8.64, 6.109, 0.0], [0.0, 0.0, 34.639]], "at_a_height_of_-1.04_ang": ["Ga 0.000 0.000 0.000", "As -0.001 -1.309 -2.118", "As 2.056 1.467 -0.036", "As -2.056 1.467 -0.036", "In -0.001 -1.742 1.987", "As 2.138 2.655 2.117", "As -2.139 2.655 2.117", "In 2.148 -2.878 -2.132", "In -2.149 -2.878 -2.132", "In 4.293 -0.031 0.014", "In -4.294 -0.031 0.014", "As 0.000 -0.477 4.319", "In 0.000 0.116 -4.355", "In 2.136 3.164 -2.145", "In -2.137 3.164 -2.145", "As -2.136 -3.382 2.122", "As 2.134 -3.382 2.122", "In 0.000 4.264 2.092"], "at_the_reference": ["Ga 0.000 0.000 0.000", "As 0.000 -1.451 -2.030", "As -2.045 1.434 -0.055", "As 0.000 -1.440 2.041", "As 2.045 1.434 -0.056", "In -2.143 -3.017 2.059", "In 2.143 -3.017 2.059", "In 2.135 3.023 2.067", "In -2.136 3.023 2.067", "In 0.000 0.005 -4.247", "In 0.000 0.025 4.279", "In 4.285 -0.007 0.014", "In -4.285 -0.007 0.014", "In -2.136 3.021 -2.191", "In 2.136 3.021 -2.191", "In 2.144 -3.024 -2.186", "In -2.144 -3.024 -2.186"]}, "notes_on_the_results": {"doubts": ["The two farthest sites differ by 0.037 eV, or 57% of the largest energy near the fault, so the reference is that uncertain."]}, "run_times": ["r²SCAN relaxation of the perfect crystal, in the DFT code (2 atoms): 10 s on 8 vCPUs (AMD EPYC).", "a search of a boundary's structures on the learned potential PET-MAD (32 atoms): 30 s on 16 vCPUs (AMD EPYC).", "r²SCAN relaxation of a fault, with single points of it and of the perfect crystal, in the DFT code (32 atoms): 606 s on 16 vCPUs (AMD EPYC 9755).", "a search of a guest's sites and forms on the learned potential PET-MAD (128 atoms): 37 s on 16 vCPUs (Intel Xeon).", "r²SCAN runs of the wide cell without a guest, in the DFT code, 2 runs (128 atoms): 64 to 507 s each on 16 vCPUs (Intel Xeon).", "r²SCAN relaxation and single point of a guest at one site, in the DFT code, 4 runs (128 atoms): 378 to 691 s each on 16 vCPUs (Intel Xeon).", "HSE06 single points on r²SCAN's structures, in the DFT code (128 atoms): 1,736 s on 32 vCPUs (Intel Xeon).", "PBEsol search for the perfect crystal's volume, in the DFT code (2 atoms): 4 s on 8 vCPUs (AMD EPYC).", "PBEsol single points on r²SCAN's structures, in the DFT code, 3 runs (128 atoms): 191 to 467 s each on 16 vCPUs (AMD EPYC 9755, Intel Xeon)."]}